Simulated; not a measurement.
{"material": "Pm-3m SrMg(100) on P-4m2 HgCdTe₂(001) [zincblende (100)]", "family": "metals on semiconductors and insulators", "design": {"substrate": "HgCdTe2", "film": "SrMg", "fit": 1}, "method": "One abrupt interface between two stoichiometric slabs in vacuum, at 0 K, with the film strained to the substrate. Indices are on the axes of each space group's standard setting. Each crystal was relaxed beforehand in r²SCAN+rVV10 in VASP. The learned potential PET-MAD ranked its faces and endings, and with D3 chose the arrangement, and but for magnetic metals and some other magnets set the film's thinning and inner displacements and each slab's far face, which DFT holds as they are. r²SCAN+rVV10 in our DFT code (PAW, 480 eV, dipole correction) relaxed up to 6 Å on each side of the interface, and the same atoms of each slab alone, for up to three pairs of endings. The values are those of the pair with the highest work of separation less the cost of its two cuts, which is the potential's less what the bare slabs gain in DFT. Band edges are those of the unstrained bulk crystals in HSE06, plus any spin–orbit shift from r²SCAN in VASP, lined up by the atoms' potentials in each slab's middle, and followed to the interface along any field there.", "check_against_measurements": {"summary": "The barriers were compared with published measurements on 249 pairs, whatever face was measured and with a pair's two barriers related by its measured gap, and were 0.45 eV off for electrons and 0.53 for holes (root mean square), with the largest misses on wide gaps. Their differences between two substrates under one metal beat predicting none, though for electrons only narrowly without the gaps of over 5 eV, but those between two metals on one substrate didn't: they were 0.44 eV off against 0.38, though 70% of those measured at 0.2 eV or more had the right sign. The works were compared with those of 62 pairs, mostly from liquid drops on ceramics or glass and then raised by 28% (the median by which the solid metals' calculated surface energies exceed their liquids' measured surface tensions), and were 0.76 J/m² too high on average, most of all on nitrides, SiC and diamond, and their differences were worse than predicting none (1.04 against 0.54 J/m²). The dipole is unchecked. Where two metals' barriers were calculated to differ by 0.65 eV or more, the measured difference was typically a third of that, so a ranking of metals is the calculation's, and may not hold in real contacts. The 25 electron barriers that were calculated at 0.6 eV or less, with 1.5 eV or more for holes, were 0.5 eV too low on average. About a fifth of the library was added after this comparison: most of its magnets, ordered alloys and semimetals, every crystal of over 24 atoms, and those with Pr, Nd or a noble gas. Eleven electron barriers with those metals, seven of them Cr's, were then 0.77 eV off, or 0.43 without Cr on BN, which was 2.2 eV too low. Three more were stopped unfinished.", "properties": {"electron barrier": {"bar": "missed, with an error in a change of substrate of 0.63 eV, against a bar of 0.40 and 1.31 for predicting no change", "least_change_taken_as_resolved": "0.65 eV"}, "hole barrier": {"bar": "missed, with an error in a change of substrate of 0.80 eV, against a bar of 0.40 and 1.71 for predicting no change", "least_change_taken_as_resolved": "0.8 eV"}}, "failed": {"a barrier's change between two metals on one substrate": "an error of 0.44 eV, against a bar of 0.40 and 0.38 for predicting no change", "work of separation": "an error in a change of 1.04 J/m², against a bar of 0.45 and 0.54 for predicting no change"}}, "warnings": ["Spin–orbit coupling may close or invert HgCdTe₂'s gap, which these edges don't allow for, so they may be out by a few tenths of an eV.", "Under this face, HgCdTe₂'s ordered cell has planes with unlike shares of Hg and Cd, where a random alloy's are alike. So its bare levels and the values belong to this ordering and ending, and needn't be the alloy's.", "HgCdTe₂ is a small ordered cell, which stands for a crystal whose mixed atoms are usually disordered. Its gap and band edges may differ from a random one's by a few tenths of an eV.", "Nothing tests how far the two crystals would react in time, or whether this interface could be grown. Other faces, endings or oxygen contents can give very different values."], "caution": "Some of these results are doubtful; see the notes after them.", "substrate": {"formula": "HgCdTe2", "space_group": "P-4m2", "lattice_lengths_A": [4.609, 4.609, 6.555], "face": "(001)", "cells_in_the_ending": 2, "outer_planes_before_relaxing": "Hg, Te₂ at 1.6 Å", "on_the_relaxed_bare_face": "each element's outermost atom lies at a depth of 0.0 Å for Hg, 0.1 Å for Te and 1.8 Å for Cd", "hse06_gap_eV": 0.43, "r2scan_rvv10_gap_without_spin_orbit_coupling_eV": 0.29, "spin_orbit_coupling_included": true, "bare_ionisation_energy_eV": 5.04, "bare_electron_affinity_eV": 4.6}, "film": {"formula": "SrMg", "space_group": "Pm-3m", "lattice_lengths_A": [4.179, 4.179, 4.179], "face": "(100)", "cells_in_the_ending": 1, "outer_planes_before_relaxing": "Sr, Mg at 2.1 Å", "on_the_relaxed_bare_face": "each element's outermost atom lies at a depth of 0.0 Å for Sr and 2.1 Å for Mg", "note": "The lattice lengths are the unstrained crystal's, and the bare levels the strained film's.", "bare_work_function_eV": 2.76}, "fit": "5 cells of SrMg(100) on 4 of HgCdTe₂(001), with [02-1] along [010], in 85.0 Å² and 94 atoms; the film is strained by −1.4% and −1.4% in the plane and +1.4% along its normal", "values": {"electron_barrier_eV": -0.43, "hole_barrier_eV": 0.86, "work_of_separation_J_per_m2": 1.55, "shortest_distance_across_A": 3.03, "interface_dipole_eV": -1.41}, "standard_errors": {"electron_barrier_eV": 0.43, "hole_barrier_eV": 0.43, "interface_dipole_eV": 0.43}, "definitions": {"electron_barrier_eV": "The substrate's conduction edge less the Fermi level.", "hole_barrier_eV": "The Fermi level less the substrate's valence edge.", "work_of_separation_J_per_m2": "The energy to part the interface into two relaxed slabs, with the film still strained.", "shortest_distance_across_A": "The shortest distance between an atom of the substrate and one of the film.", "interface_dipole_eV": "How far joining raises the film's levels against the substrate's, from where a common vacuum level puts them.", "standard_errors": "Rough allowances for tied endings, a field in a slab, charge in r²SCAN's bands or a semimetal's gap on the k-mesh. They aren't statistical, and leave out the method's own error."}, "search": ["the learned potential PET-MAD, with D3's dispersion, relaxed 32 placings of 2 pairs of endings, and has a work of separation of 1.67 J/m² for this one", "HgCdTe₂(001) is made neutral by a partly filled outer plane, and ends, before relaxing and in 2 cells of its face, in Hg, Te₂ at 1.6 Å", "SrMg ends, before relaxing and in one cell of its face, in Sr, Mg at 2.1 Å", "HgCdTe₂'s indices are on its ordered cell's axes, and its (001) is the (100) face of its parent zincblende"], "other_endings": [], "bonding": "shortest distance across 3.03 Å (Mg–Hg, the film's atom first); contacts within 1.17 times their covalent radii and 0.7 Å of both atoms' shortest: Mg–Hg 1.2 per nm² at 3.03 Å, Sr–Hg 9.4 per nm² at 3.09–3.71 Å, Mg–Te 1.2 per nm² at 3.10 Å, Sr–Te 15.3 per nm² at 3.22–3.76 Å, Sr–Cd 4.7 per nm² at 3.69–3.94 Å", "structure": {"cell_A": [[0.0, 9.218, 0.0], [-9.218, 0.0, 0.0], [0.0, 0.0, 50.4]], "symbols": "Hg Te Te Cd Cd Te Te Hg Hg Te Te Cd Cd Te Te Hg Hg Te Te Cd Cd Te Te Hg Hg Te Te Cd Cd Te Te Hg Hg Te Te Cd Cd Te Te Hg Hg Te Te Cd Cd Te Te Hg Hg Te Te Cd Cd Te Te Hg Hg Te Te Cd Cd Te Te Hg Mg Sr Mg Sr Mg Sr Mg Sr Mg Sr Mg Sr Mg Sr Mg Sr Mg Sr Mg Sr Mg Sr Mg Sr Mg Sr Mg Sr Mg Sr", "substrate_atoms": 64, "positions_from_the_learned_potential_A": [[-9.22, 0.0, 7.12], [-9.22, 6.58, 7.23], [-0.0, 2.63, 7.24], [-6.91, 2.3, 8.93], [-6.92, 6.9, 8.93], [-6.9, 4.6, 10.56], [-2.32, 4.6, 10.56], [0.0, 0.0, 12.21], [0.0, 4.61, 12.21], [-0.0, 6.91, 13.86], [0.0, 2.3, 13.86], [-6.91, 2.3, 15.49], [-6.91, 6.91, 15.49], [-6.91, 4.61, 17.12], [-2.3, 4.61, 17.12], [0.0, 0.0, 18.76], [0.0, 4.61, 18.76], [-0.0, 6.91, 20.41], [0.0, 2.3, 20.41], [-6.91, 2.3, 22.04], [-6.91, 6.91, 22.04], [-6.91, 4.61, 23.67], [-2.3, 4.61, 23.67], [0.0, 0.0, 25.32], [0.0, 4.61, 25.32], [-9.09, 6.91, 26.94], [-9.18, 2.31, 27.07], [-6.95, 2.09, 28.83], [-6.97, 6.84, 28.71], [-6.38, 4.6, 30.43], [-2.17, 4.89, 30.17], [-0.14, 2.83, 31.12], [-4.61, 4.61, 7.12], [-4.61, 1.98, 7.23], [-4.61, 7.24, 7.24], [-2.3, 6.91, 8.93], [-2.31, 2.3, 8.93], [-2.29, 9.21, 10.56], [-6.93, 9.21, 10.56], [-4.61, 4.61, 12.21], [-4.61, 0.0, 12.21], [-4.61, 2.3, 13.86], [-4.61, 6.91, 13.86], [-2.3, 6.91, 15.49], [-2.3, 2.3, 15.49], [-2.3, 0.0, 17.12], [-6.91, 0.0, 17.12], [-4.61, 4.61, 18.76], [-4.61, 0.0, 18.76], [-4.61, 2.3, 20.41], [-4.61, 6.91, 20.41], [-2.3, 6.91, 22.04], [-2.3, 2.3, 22.04], [-2.3, 0.0, 23.67], [-6.91, 0.0, 23.67], [-4.61, 4.61, 25.32], [-4.61, 0.0, 25.32], [-4.72, 2.28, 27.07], [-4.75, 6.92, 26.98], [-2.3, 6.92, 28.2], [-2.36, 2.4, 28.55], [-2.09, 9.09, 30.01], [-7.12, 8.92, 30.75], [-3.98, 1.21, 31.81], [-7.55, 8.71, 43.28], [-1.1, 0.41, 41.19], [-7.55, 8.71, 39.07], [-1.04, 0.44, 36.88], [-7.07, 8.49, 34.75], [-0.78, 0.33, 32.9], [-3.86, 1.33, 43.28], [-6.63, 2.26, 41.19], [-3.86, 1.34, 39.07], [-6.58, 2.27, 36.87], [-3.96, 0.78, 34.69], [-6.7, 2.38, 32.8], [-5.71, 5.02, 43.28], [-8.47, 5.94, 41.19], [-5.7, 5.03, 39.07], [-8.56, 6.02, 36.87], [-5.8, 5.42, 34.79], [-8.77, 6.04, 32.14], [-2.02, 6.86, 43.28], [-4.78, 7.79, 41.19], [-2.01, 6.87, 39.07], [-4.75, 7.76, 37.14], [-2.33, 6.92, 34.76], [-4.4, 7.12, 31.47], [-0.18, 3.18, 43.28], [-2.94, 4.1, 41.19], [-0.17, 3.18, 39.07], [-2.99, 4.04, 36.95], [-0.11, 3.34, 34.9], [-3.01, 3.9, 33.08]], "relaxed_positions_A": [[-9.22, 0.0, 7.12], [-9.22, 6.58, 7.23], [-0.0, 2.63, 7.24], [-6.91, 2.3, 8.93], [-6.92, 6.9, 8.93], [-6.9, 4.6, 10.56], [-2.32, 4.6, 10.56], [0.0, 0.0, 12.21], [0.0, 4.61, 12.21], [0.0, 6.91, 13.86], [0.0, 2.3, 13.86], [-6.91, 2.3, 15.49], [-6.91, 6.91, 15.49], [-6.91, 4.61, 17.12], [-2.3, 4.61, 17.12], [0.0, 0.0, 18.76], [0.0, 4.61, 18.76], [0.0, 6.91, 20.41], [0.0, 2.3, 20.41], [-6.91, 2.3, 22.04], [-6.91, 6.91, 22.04], [-6.91, 4.61, 23.67], [-2.3, 4.61, 23.67], [0.0, 0.0, 25.32], [0.0, 4.61, 25.32], [-8.91, 6.92, 26.92], [-9.21, 2.32, 26.91], [-7.17, 2.19, 29.07], [-6.89, 6.76, 28.93], [-5.96, 4.61, 30.65], [-1.88, 4.88, 30.0], [-0.02, 2.6, 31.01], [-4.61, 4.61, 7.12], [-4.61, 1.98, 7.23], [-4.61, 7.24, 7.24], [-2.3, 6.91, 8.93], [-2.31, 2.3, 8.93], [-2.29, 9.21, 10.56], [-6.93, 9.21, 10.56], [-4.61, 4.61, 12.21], [-4.61, 0.0, 12.21], [-4.61, 2.3, 13.86], [-4.61, 6.91, 13.86], [-2.3, 6.91, 15.49], [-2.3, 2.3, 15.49], [-2.3, 0.0, 17.12], [-6.91, 0.0, 17.12], [-4.61, 4.61, 18.76], [-4.61, 0.0, 18.76], [-4.61, 2.3, 20.41], [-4.61, 6.91, 20.41], [-2.3, 6.91, 22.04], [-2.3, 2.3, 22.04], [-2.3, 0.0, 23.67], [-6.91, 0.0, 23.67], [-4.61, 4.61, 25.32], [-4.61, 0.0, 25.32], [-4.91, 2.31, 27.04], [-4.7, 6.94, 27.02], [-2.16, 7.01, 28.12], [-2.44, 2.52, 28.32], [-1.98, 9.28, 29.84], [-7.16, 8.47, 31.41], [-4.01, 1.14, 31.71], [-7.6, 8.59, 43.46], [-1.14, 0.3, 41.36], [-7.59, 8.6, 39.24], [-1.09, 0.32, 36.97], [-6.84, 8.28, 34.48], [-0.82, 0.14, 32.91], [-3.91, 1.22, 43.46], [-6.67, 2.14, 41.36], [-3.9, 1.22, 39.24], [-6.63, 2.15, 36.9], [-3.92, 0.74, 34.71], [-6.69, 2.26, 32.76], [-5.75, 4.91, 43.46], [-8.52, 5.83, 41.36], [-5.75, 4.91, 39.24], [-8.59, 5.91, 36.85], [-5.73, 5.24, 34.83], [-8.67, 5.68, 32.27], [-2.07, 6.75, 43.46], [-4.83, 7.67, 41.36], [-2.06, 6.76, 39.24], [-4.8, 7.66, 37.23], [-2.45, 6.8, 34.75], [-4.12, 7.16, 31.34], [-0.22, 3.06, 43.46], [-2.99, 3.99, 41.36], [-0.22, 3.07, 39.24], [-3.02, 3.93, 36.98], [-0.2, 3.14, 34.85], [-3.0, 3.85, 32.84]], "largest_force_eV_per_A": 0.038}, "notes_on_the_results": {"known_limit": "Against measurements of liquid metals on crystals with a gap, this method's works of separation did worse than predicting no change. They are those of ideal, clean faces, and can be many times the measured ones, above all on diamond, SiC and nitrides. ", "warnings": ["HgCdTe₂'s bare levels, and so the dipole, are those of its partly filled plane, and may be far from a real surface's. So may the line-up, where the crystals hardly bond.", "The Fermi level has reached r²SCAN's own conduction band, whose carriers hold it back, so the barriers are less sure. The edges are read just behind the relaxed atoms.", "A negative barrier's size isn't reliable, since the edges were corrected after the charge had settled, and the k-mesh misses the band's extremum. It means that there is little or no barrier, and that the other is about the gap.", "The joined cell has rearranged, moving an atom of Hg in HgCdTe₂ by 2.2 Å and an atom of Sr in SrMg by 1.8 Å, and another search could end elsewhere.", "The crystals have begun to react or mix, and the values include that. These atoms have lost at least half of their shortest bonds to their own crystal, and are bonded to the other: 1 Te of HgCdTe₂ (from Hg to Mg) and 1 Hg of HgCdTe₂ (from Te to Mg).", "Alone, the slab of HgCdTe₂ has rearranged, moving an atom of Hg by 1.5 Å. Its bare levels are that slab's, and the work is measured against it.", "In the joined cell, through much of the slab of SrMg, some distances between neighbours have changed by about 0.4 Å beyond any strain, so it may no longer have the structure that is named."]}, "run_times": ["structure search with the learned potential PET-MAD and D3 (94 atoms): 231 s on 16 vCPUs (AMD EPYC).", "r²SCAN+rVV10 potentials and edges of a bulk crystal in our DFT code (4 atoms): 4 s on 16 vCPUs (AMD EPYC).", "HSE06 band edges of a bulk crystal in our DFT code (4 atoms): 8 s on 16 vCPUs (AMD EPYC).", "r²SCAN+rVV10 relaxation of a slab in our DFT code, 2 runs (64 to 94 atoms): 169 to 1,548 s each on 16 vCPUs (Intel Xeon).", "r²SCAN+rVV10 single point of a slab in our DFT code, 2 runs (64 to 94 atoms): 191 to 237 s each on 16 vCPUs (AMD EPYC, Intel Xeon).", "r²SCAN+rVV10 relaxation of a slab in our DFT code (30 atoms): 52 s on 16 vCPUs (AMD EPYC).", "r²SCAN+rVV10 single point of a slab in our DFT code (30 atoms): 74 s on 16 vCPUs (Intel Xeon)."]}